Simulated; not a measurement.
{"reaction": "Ti(CH3)Cl3 + N2H4 → Ti(NH2NH)Cl3 + CH4", "what": "Protolysis in the gas: the NH2NH of N2H4 takes the place of CH3 on Ti, and that leaves with its H.", "about": "One reaction of two uncharged molecules in the gas. The first is a precursor for atomic layer or chemical vapour deposition, a fragment of one or the product of its earlier exchanges, and the other a co-reactant, etchant, by-product or radical that it may meet. Such reactions run where doses overlap, and are only analogues of those on a surface. The reaction was listed by rule, so the same pair may react faster in another way, and its molecules may never have been made. Each is taken as a monomer, though some, such as BH3 and many of Al's, dimerise. Formulas show which atoms are joined, and no multiple bonds.", "method": {"program": "PySCF 2.15.1, in Gaussian basis sets with density fitting. Elements beyond Kr have scalar-relativistic core potentials, and lighter ones no relativity.", "search": "The learned potential OrbMol-v2 searched each molecule's shapes, conformers and spins. It sought the path from random guesses with the bonds half made, and by drawing the free molecules together, and followed each saddle down on both sides. Isomers of one complex are taken to interconvert freely.", "structures": "The lowest few forms of each molecule and the lowest path's saddles were relaxed in ωB97X-D3(BJ), in def2-TZVP with def2-SVP on C and H. So were that path's intermediates, and the reactants' complex and the deepest one where the potential binds them by over 34 kJ/mol, in one whole spin. That functional also gave the harmonic vibrations (by finite differences), the dipoles, the Mayer bond orders and the Hirshfeld charges, whose free atoms are spherical, spin-restricted Hartree–Fock ones.", "energies": "Single points on those structures in def2-TZVPD, with no counterpoise correction. ωB97M-V is the main method, and each molecule has the spin that is lowest in it. Open shells are unrestricted, and so is a singlet saddle, pair's complex or molecule with a partly filled d shell, where ωB97X-D3(BJ) finds that lower. Those states were tested for stability only in that functional, from which the others start. The d⁰ molecules of Cr, Ru and Os were tested too, unless a doubt says otherwise, but are taken as open shells only where all four functionals prefer that by 8 kJ/mol or more, since exact exchange favours it. Other singlet molecules are restricted and untested. r²SCAN has no exact exchange, and usually puts barriers too low. Spin–orbit coupling is left out, but for the levels of free O, OH and halogen atoms, which are from separate first-order PBE0 runs in our DFT code.", "CCSD(T)": "On restricted Hartree–Fock orbitals with a frozen core, in def2-TZVPP, plus MP2's change on going to def2-QZVPP. It isn't extrapolated to a complete basis. Transition metals' outer s and p shells, and the d shells of Ga to Br and In to I, are correlated in these valence bases with no counterpoise correction, which overbinds their saddles and complexes (by up to 26 kJ/mol, or 39%, in a few tests in MP2).", "thermal_terms": "Ideal gases at 1 bar, of rigid rotors with unscaled harmonic vibrations, each in one conformer. The entropy of modes under about 100 cm⁻¹ is damped by Grimme's formula. All the methods share these terms.", "rates": "Transition-state theory from the free reactants over each saddle, with Eckart's tunnelling. That is in series with their meeting, as hard spheres 5 Å across, and with the products' parting, by detailed balance with such a meeting (or for a single product, with its falling apart at kT/h). They're forward rates, in the limit of high pressure, with any complex in a steady state. An error of 10 kJ/mol changes one eightfold at 300 °C. The shared entropies' error can be tenfold too, and isn't in the spread."}, "known_errors": ["Against measurements on small molecules, ωB97M-V missed three of our five marks. Its reaction enthalpies are off by 7 kJ/mol on average (8%) in 27 cases with no transition metal, which passed, and by 20 (24%) in 14 with one, which missed. Its 16 rates of abstraction are off threefold on average, which passed. Its 12 other rates are off twentyfold, and their changes between like cases by 106%, which missed. The worst are its only two of transition metals: Ti(NMe2)4 with NH3 is ten million times too slow, for no known reason, and Fe(CO)4 with H2, which changes spin, 20,000 times too fast. Its 20 activation energies are off by 7 kJ/mol (42%), which missed. In that order CCSD(T), which lacks that Ti case, is off by 6%, 16%, elevenfold, eightfold and 21%. Four more cases have no calculated rate. Nearly all the rates are of silanes and germanes, and none is of Mo, W, Ru, Rh or Ir, nor of an exchange between centres, a silylation, an addition to an oxo or a transfer of O.", "In 47 random cases with a rate, most of them small, a separate search from other random starts gave one over ten times higher in 1 (2%), by 300,000 times, and over ten times lower in 2.", "DFT refines only the potential's lowest saddle for a stage, unless that fails. "], "molecules": {"Ti(CH3)Cl3": {"spin": "singlet", "reacting_bonds": ["Ti–C 2.01 Å, order 1.20"], "dipole_D": 1.74, "symmetry_number": 3}, "N2H4": {"spin": "singlet", "reacting_bonds": ["H–N 1.02 Å, order 0.99"], "dipole_D": 2.04, "symmetry_number": 2}, "Ti(NH2NH)Cl3": {"spin": "singlet", "reacting_bonds": ["Ti–N 1.83 Å, order 1.04; summed over that group's 2 donor atoms, 1.48"], "dipole_D": 5.88, "symmetry_number": 1}, "CH4": {"spin": "singlet", "reacting_bonds": ["H–C 1.10 Å, order 1.00"], "dipole_D": 0.0, "symmetry_number": 12}}, "reaction_enthalpy_at_298_K_kJ_mol": {"ωB97M-V": -151.7, "PW6B95-D3(BJ)": -159.4, "PBE0-D3(BJ)": -156.1, "r²SCAN-D4": -164.0, "CCSD(T)": -158.8, "range": "12.3 kJ/mol, 8% of their mean size", "signs": "agree"}, "of_which_zero_point_kJ_mol": -0.4, "reaction_entropy_at_298_K_J_mol_K": -26.4, "ωB97M-V_reaction_free_energy_at_1_bar_kJ_mol": {"100 °C": -141.7, "200 °C": -138.9, "300 °C": -136.1, "400 °C": -133.2}, "paths": [{"whole_spin": "singlet", "tries": 224, "path": "The lowest found. A lower one may exist.", "stages": [{"saddle_between": "the reactants' complex and the products' complex, by descents in DFT", "imaginary_mode_cm-1": "1477i", "enthalpy_over_the_free_reactants_at_298_K_kJ_mol": {"ωB97M-V": 29.0, "PW6B95-D3(BJ)": 19.6, "PBE0-D3(BJ)": 11.3, "r²SCAN-D4": 4.0, "CCSD(T)": 20.0, "range": "25.0 kJ/mol, 149% of their mean size", "signs": "agree"}, "of_which_zero_point_kJ_mol": -1.9, "entropy_at_298_K_J_mol_K": -179.1, "parting": ["Ti–C 2.31 Å, order 0.70", "H–N 1.23 Å, order 0.43"], "forming": ["Ti–N 2.08 Å, order 0.57; summed over that group's 2 donor atoms, 1.05", "H–C 1.44 Å, order 0.39"], "other_bonds_between_the_two": ["Ti–H 1.97 Å, order 0.16"], "charge_on_the_first_reactants_atoms_e": -0.28, "structure_Å": "Ti 0.00 0.00 0.00; C 0.24 1.77 -1.46; H -0.54 2.39 -1.94; H 0.59 2.36 -0.59; H 1.09 1.65 -2.15; Cl -1.42 1.24 1.15; Cl 2.13 0.18 0.57; Cl -0.58 -2.02 0.83; N 0.24 -1.10 -1.83; H 0.20 -2.10 -1.65; H 0.76 -0.86 -2.66; N -1.02 -0.47 -1.75; H -0.70 0.71 -1.71; H -1.83 -1.08 -1.74"}], "lowest_complexes_found": [{"what": "the reactants' complex", "enthalpy_over_the_free_reactants_at_298_K_kJ_mol": {"ωB97M-V": -73.0, "PW6B95-D3(BJ)": -70.5, "PBE0-D3(BJ)": -73.0, "r²SCAN-D4": -72.3, "range": "2.5 kJ/mol, 3% of their mean size", "signs": "agree"}, "entropy_at_298_K_J_mol_K": -158.7, "parting": ["Ti–C 2.04 Å, order 1.19", "H–N 1.02 Å, order 0.95"], "forming": ["Ti–N 2.28 Å, order 0.42", "H–C 2.92 Å, order 0.00"], "charge_on_the_first_reactants_atoms_e": -0.23}]}], "rates": {"°C": [100, 200, 300, 400], "log10_rate_constant_cm3_per_molecule_and_s": {"ωB97M-V": [-19.2, -18.4, -17.8, -17.4], "PW6B95-D3(BJ)": [-18.0, -17.4, -17.0, -16.6], "PBE0-D3(BJ)": [-16.9, -16.5, -16.2, -16.0], "r²SCAN-D4": [-16.0, -15.8, -15.6, -15.5], "CCSD(T)": [-18.0, -17.4, -17.0, -16.7], "range": [3.2, 2.6, 2.2, 1.9]}, "ωB97M-V_log10_chance_per_collision": [-9.8, -9.1, -8.5, -8.1], "ωB97M-V_limited_at_300_°C_by": "a saddle", "ωB97M-V_tunnelling_factor_at_the_highest_saddle": [4.3, 2.4, 1.8, 1.5]}, "run_times": ["search over shapes, conformers and spins, with the learned potential OrbMol-v2, 4 runs (5 to 9 atoms): 9 to 41 s each on 4 vCPUs (AMD EPYC, Intel Xeon).", "ωB97X-D3(BJ) relaxations and vibrations, and single points in four functionals, in PySCF, 2 runs (8 to 9 atoms): 237 to 491 s each on 8 vCPUs (AMD EPYC).", "ωB97X-D3(BJ) relaxations and vibrations, and single points in four functionals, in PySCF, 2 runs (5 to 6 atoms): 15 to 35 s each on 4 vCPUs (AMD EPYC).", "search for a reaction's path, with the learned potential OrbMol-v2, 2 runs (14 atoms): 367 to 533 s each on 16 vCPUs (AMD EPYC).", "ωB97X-D3(BJ) saddle search and vibrations, and single points in four functionals, in PySCF (14 atoms): 2,494 s on 8 vCPUs (AMD EPYC).", "ωB97X-D3(BJ) relaxation of a complex, its vibrations, and single points in four functionals, in PySCF (14 atoms): 1,287 s on 8 vCPUs (AMD EPYC).", "CCSD(T) in a triple-zeta basis, and MP2 in that and a quadruple-zeta one, in PySCF, 2 runs (9 to 14 atoms): 1,186 to 3,330 s each on 16 vCPUs (AMD EPYC).", "CCSD(T) in a triple-zeta basis, and MP2 in that and a quadruple-zeta one, in PySCF (8 atoms): 796 s on 8 vCPUs (AMD EPYC).", "CCSD(T) in a triple-zeta basis, and MP2 in that and a quadruple-zeta one, in PySCF, 2 runs (5 to 6 atoms): 7 to 22 s each on 4 vCPUs (AMD EPYC)."]}